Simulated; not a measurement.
{"material": "Pm-3m TbHg(110) on F-43m AlP(110)", "family": "metals on semiconductors and insulators", "design": {"substrate": "AlP", "film": "TbHg", "fit": 1}, "method": "One abrupt interface between two stoichiometric slabs in vacuum, at 0 K, with the film strained to the substrate. Indices are on the axes of each space group's standard setting. Each crystal was relaxed beforehand in r²SCAN+rVV10 in VASP. The learned potential PET-MAD ranked its faces and endings, and with D3 chose the arrangement, and but for magnetic metals and some other magnets set the film's thinning and inner displacements and each slab's far face, which DFT holds as they are. r²SCAN+rVV10 in our DFT code (PAW, 480 eV, dipole correction) relaxed up to 6 Å on each side of the interface, and the same atoms of each slab alone, for up to three pairs of endings. The values are those of the pair with the highest work of separation less the cost of its two cuts, which is the potential's less what the bare slabs gain in DFT. Band edges are those of the unstrained bulk crystals in HSE06, plus any spin–orbit shift from r²SCAN in VASP, lined up by the atoms' potentials in each slab's middle, and followed to the interface along any field there.", "check_against_measurements": {"summary": "The barriers were compared with published measurements on 249 pairs, whatever face was measured and with a pair's two barriers related by its measured gap, and were 0.45 eV off for electrons and 0.53 for holes (root mean square), with the largest misses on wide gaps. Their differences between two substrates under one metal beat predicting none, though for electrons only narrowly without the gaps of over 5 eV, but those between two metals on one substrate didn't: they were 0.44 eV off against 0.38, though 70% of those measured at 0.2 eV or more had the right sign. The works were compared with those of 62 pairs, mostly from liquid drops on ceramics or glass and then raised by 28% (the median by which the solid metals' calculated surface energies exceed their liquids' measured surface tensions), and were 0.76 J/m² too high on average, most of all on nitrides, SiC and diamond, and their differences were worse than predicting none (1.04 against 0.54 J/m²). The dipole is unchecked. Where two metals' barriers were calculated to differ by 0.65 eV or more, the measured difference was typically a third of that, so a ranking of metals is the calculation's, and may not hold in real contacts. The 25 electron barriers that were calculated at 0.6 eV or less, with 1.5 eV or more for holes, were 0.5 eV too low on average. About a fifth of the library was added after this comparison: most of its magnets, ordered alloys and semimetals, every crystal of over 24 atoms, and those with Pr, Nd or a noble gas. Eleven electron barriers with those metals, seven of them Cr's, were then 0.77 eV off, or 0.43 without Cr on BN, which was 2.2 eV too low. Three more were stopped unfinished.", "properties": {"electron barrier": {"bar": "missed, with an error in a change of substrate of 0.63 eV, against a bar of 0.40 and 1.31 for predicting no change", "least_change_taken_as_resolved": "0.65 eV"}, "hole barrier": {"bar": "missed, with an error in a change of substrate of 0.80 eV, against a bar of 0.40 and 1.71 for predicting no change", "least_change_taken_as_resolved": "0.8 eV"}}, "failed": {"a barrier's change between two metals on one substrate": "an error of 0.44 eV, against a bar of 0.40 and 0.38 for predicting no change", "work of separation": "an error in a change of 1.04 J/m², against a bar of 0.45 and 0.54 for predicting no change"}}, "known_limit": "Against measurements of liquid metals on crystals with a gap, this method's works of separation did worse than predicting no change. They are those of ideal, clean faces, and can be many times the measured ones, above all on diamond, SiC and nitrides. Where our DFT code holds a lanthanide's 4f shell in the core, it uses pslibrary's PAW files with an added f projector. That projector was set by agreement with VASP, so a repeat in VASP isn't wholly independent. Our DFT code often warns that a k-mesh, which is shifted off Γ, lacks the crystal's symmetry. For 107 bulk crystals with that warning, the HSE06 gaps were within 0.1 eV of VASP's. Its effect on the slabs is untested.", "warnings": ["The 4f electrons of Tb are held in the core, as for a trivalent atom, by pslibrary's PAW files with an added f projector that was set by agreement with VASP.", "Nothing tests how far the two crystals would react in time, or whether this interface could be grown. Other faces, endings or oxygen contents can give very different values."], "substrate": {"formula": "AlP", "space_group": "F-43m", "lattice_lengths_A": [5.464, 5.464, 5.464], "face": "(110)", "cells_in_the_ending": 1, "outer_planes_before_relaxing": "AlP, AlP at 1.9 Å", "on_the_relaxed_bare_face": "each element's outermost atom lies at a depth of 0.0 Å for P and 0.6 Å for Al", "hse06_gap_eV": 2.27, "r2scan_rvv10_gap_without_spin_orbit_coupling_eV": 1.86, "spin_orbit_coupling_included": false, "bare_ionisation_energy_eV": 6.29, "bare_electron_affinity_eV": 4.02}, "film": {"formula": "TbHg", "space_group": "Pm-3m", "lattice_lengths_A": [3.695, 3.695, 3.695], "face": "(110)", "cells_in_the_ending": 1, "outer_planes_before_relaxing": "TbHg, TbHg at 2.6 Å", "on_the_relaxed_bare_face": "each element's outermost atom lies at a depth of 0.0 Å for Tb and 0.0 Å for Hg", "note": "The lattice lengths are the unstrained crystal's, and the bare levels the strained film's.", "bare_work_function_eV": 3.53}, "fit": "2 cells of TbHg(110) on 2 of AlP(110), with [1-1-1] along [1-1-2], in 42.2 Å² and 60 atoms; the film is strained by +4.6% and +4.6% in the plane and −3.8% along its normal", "values": {"electron_barrier_eV": 0.44, "hole_barrier_eV": 1.82, "work_of_separation_J_per_m2": 2.01, "shortest_distance_across_A": 2.88, "interface_dipole_eV": -0.94}, "standard_errors": {}, "definitions": {"electron_barrier_eV": "The substrate's conduction edge less the Fermi level.", "hole_barrier_eV": "The Fermi level less the substrate's valence edge.", "work_of_separation_J_per_m2": "The energy to part the interface into two relaxed slabs, with the film still strained.", "shortest_distance_across_A": "The shortest distance between an atom of the substrate and one of the film.", "interface_dipole_eV": "How far joining raises the film's levels against the substrate's, from where a common vacuum level puts them."}, "search": ["the learned potential PET-MAD, with D3's dispersion, relaxed 32 placings, and has a work of separation of 2.02 J/m² for this one", "AlP ends, before relaxing and in one cell of its face, in AlP, AlP at 1.9 Å", "TbHg ends, before relaxing and in one cell of its face, in TbHg, TbHg at 2.6 Å", "the potential has no spin, and was given Y in place of Tb"], "other_endings": [], "bonding": "shortest distance across 2.88 Å (Tb–P, the film's atom first); contacts within 1.17 times their covalent radii and 0.7 Å of both atoms' shortest: Tb–P 9.5 per nm² at 2.88 Å, Hg–Al 9.5 per nm² at 2.93 Å, Tb–Al 9.5 per nm² at 3.16–3.42 Å", "structure": {"cell_A": [[3.863, 5.464, 0.0], [-3.863, 5.464, 0.0], [0.0, 0.0, 43.2]], "symbols": "Al P Al P Al P Al P Al P Al P Al P Al P Al P Al P Al P Al P Al P Al P Al P Al P Al P Al P Al P Al P Tb Hg Tb Hg Tb Hg Tb Hg Tb Hg Tb Hg Tb Hg Tb Hg Tb Hg Tb Hg", "substrate_atoms": 40, "positions_from_the_learned_potential_A": [[-1.94, 7.79, 7.4], [-0.0, 1.22, 6.79], [-0.0, 0.0, 8.82], [1.93, 4.1, 8.91], [-1.93, 8.18, 10.85], [0.0, 1.34, 10.81], [0.0, 0.0, 12.76], [1.93, 4.1, 12.76], [1.93, 2.73, 14.69], [0.0, 1.37, 14.69], [0.0, 0.0, 16.62], [1.93, 4.1, 16.62], [1.93, 2.73, 18.55], [-0.0, 1.37, 18.55], [-0.0, 10.92, 20.46], [1.93, 4.11, 20.47], [1.93, 2.75, 22.39], [-0.0, 1.38, 22.41], [-0.0, 0.14, 24.42], [1.93, 4.03, 24.37], [1.93, 7.79, 7.4], [-0.0, 6.69, 6.79], [-0.0, 5.47, 8.82], [-1.93, 4.1, 8.91], [1.93, 8.18, 10.85], [0.0, 6.81, 10.81], [0.0, 5.46, 12.76], [-1.93, 4.1, 12.76], [1.93, 8.2, 14.69], [0.0, 6.83, 14.69], [0.0, 5.46, 16.62], [-1.93, 4.1, 16.62], [1.93, 8.2, 18.55], [0.0, 6.83, 18.55], [-0.0, 5.46, 20.46], [-1.93, 4.1, 20.47], [-1.93, 2.75, 22.39], [-0.0, 6.84, 22.41], [-0.0, 5.6, 24.42], [-1.93, 4.03, 24.37], [-0.0, 8.6, 36.32], [1.93, 5.87, 36.41], [0.01, 0.4, 33.9], [1.93, 3.14, 33.89], [0.0, 8.6, 31.37], [1.93, 5.87, 31.37], [-0.0, 0.44, 28.91], [1.94, 3.34, 28.81], [-0.0, 8.52, 26.24], [1.93, 6.07, 26.54], [-0.0, 3.14, 36.32], [-1.93, 5.87, 36.41], [0.01, 5.87, 33.9], [-1.94, 3.14, 33.89], [0.0, 3.14, 31.37], [-1.93, 5.87, 31.37], [-0.0, 5.91, 28.91], [-1.92, 3.34, 28.81], [-0.0, 3.06, 26.24], [-1.94, 6.07, 26.54]], "relaxed_positions_A": [[-1.94, 7.79, 7.4], [-0.0, 1.22, 6.79], [-0.0, 0.0, 8.82], [1.93, 4.1, 8.91], [-1.93, 8.18, 10.85], [0.0, 1.34, 10.81], [0.0, 0.0, 12.76], [1.93, 4.1, 12.76], [1.93, 2.73, 14.69], [0.0, 1.37, 14.69], [0.0, 0.0, 16.62], [1.93, 4.1, 16.62], [1.93, 2.73, 18.55], [0.0, 1.37, 18.55], [-0.0, 10.93, 20.48], [1.93, 4.1, 20.48], [1.93, 2.74, 22.41], [-0.0, 1.38, 22.42], [-0.0, 0.16, 24.44], [1.93, 4.04, 24.38], [1.93, 7.79, 7.4], [-0.0, 6.69, 6.79], [-0.0, 5.47, 8.82], [-1.93, 4.1, 8.91], [1.93, 8.18, 10.85], [0.0, 6.81, 10.81], [0.0, 5.46, 12.76], [-1.93, 4.1, 12.76], [1.93, 8.2, 14.69], [0.0, 6.83, 14.69], [0.0, 5.46, 16.62], [-1.93, 4.1, 16.62], [1.93, 8.2, 18.55], [0.0, 6.83, 18.55], [-0.0, 5.46, 20.48], [-1.93, 4.1, 20.48], [-1.93, 2.74, 22.41], [-0.0, 6.84, 22.42], [-0.0, 5.63, 24.44], [-1.93, 4.04, 24.38], [-0.0, 8.54, 36.33], [1.93, 5.81, 36.41], [0.01, 0.34, 33.9], [1.92, 3.07, 33.89], [0.0, 8.54, 31.38], [1.93, 5.81, 31.38], [-0.0, 0.46, 28.95], [1.93, 3.35, 28.87], [-0.0, 8.51, 26.28], [1.93, 6.06, 26.6], [-0.0, 3.07, 36.33], [-1.93, 5.81, 36.41], [0.01, 5.8, 33.9], [-1.94, 3.07, 33.89], [0.0, 3.08, 31.38], [-1.93, 5.81, 31.38], [-0.0, 5.93, 28.95], [-1.93, 3.35, 28.87], [-0.0, 3.05, 26.28], [-1.93, 6.06, 26.6]], "largest_force_eV_per_A": 0.011}, "run_times": ["structure search with the learned potential PET-MAD and D3 (60 atoms): 100 s on 16 vCPUs (Intel Xeon).", "r²SCAN+rVV10 potentials and edges of a bulk crystal in our DFT code (2 atoms): 12 s on 16 vCPUs (AMD EPYC).", "HSE06 band edges of a bulk crystal in our DFT code (2 atoms): 4 s on 16 vCPUs (AMD EPYC).", "r²SCAN+rVV10 relaxation of a slab in our DFT code, 3 runs (20 to 60 atoms): 29 to 190 s each on 16 vCPUs (AMD EPYC).", "r²SCAN+rVV10 single point of a slab in our DFT code, 3 runs (20 to 60 atoms): 23 to 125 s each on 16 vCPUs (AMD EPYC)."]}